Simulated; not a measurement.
{"formula": "Ti8C5O3", "space_group": "R-3m", "property": "Bader charges", "method": {"name": "r²SCAN, with Bader's analysis of the density", "program": "our DFT code", "known_error": "In our tests on over 100 crystals, our DFT code's and VASP's mean charges of an element differed by 0.01 e in the median, and by about 0.3 e at most, in perchlorates, where our DFT code's match a calculation with all the electrons."}, "notes": ["A Bader charge is not an oxidation state: in a salt it's usually smaller, and in an alloy it also counts how the atoms share the space.", "Our own script averages the atoms' charges, and gives any maximum of the density on a bond between two like atoms of a non-metal or metalloid to those atoms.", "Electrons between the atoms, as in an electride, count as an atom's unless the density has a maximum there."], "values": {"mean_charges_e": {"Ti": 1.77, "C": -1.97, "O": -1.45}, "mean_basin_volumes_Å3": {"Ti": 8.0, "C": 12.5, "O": 11.1}}, "structure": {"cell": {"a": 6.072, "c": 15.021}, "sites": [["Ti", "6c", 0, 0, 0.2426], ["Ti", "18h", 0.1628, 0.8372, 0.0871], ["C", "3a", 0, 0, 0], ["C", "3b", 0, 0, 0.5], ["C", "9d", 0.5, 0, 0.5], ["O", "9e", 0.5, 0, 0]], "relaxed_in": "r²SCAN", "starting_structure": "a guess, made by putting other elements into another crystal's structure, and relaxing or resizing it with learned potentials"}, "ground_state": {"method": "r²SCAN", "program": "our DFT code", "energy_above_hull_meV_per_atom": 5, "magnetic_order": "none"}, "run_times": {"this_property": ["Our DFT code, r²SCAN single point with Bader charges (16 atoms, 8×8×8 k-mesh): 26 s on 4 vCPUs (AMD EPYC)."]}}